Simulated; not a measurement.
{"reaction": "WCl6 + Al(CH3)3 → W(CH3)Cl5 + Al(CH3)2Cl", "what": "Exchange of ligands in the gas: Cl on W changes places with CH3 on the Al of Al(CH3)3.", "about": "One reaction of two uncharged molecules in the gas. The first is a precursor for atomic layer or chemical vapour deposition, a fragment of one or the product of its earlier exchanges, and the other a co-reactant, etchant, by-product or radical that it may meet. Such reactions run where doses overlap, and are only analogues of those on a surface. The reaction was listed by rule, so the same pair may react faster in another way, and its molecules may never have been made. Each is taken as a monomer, though some, such as BH3 and many of Al's, dimerise. Formulas show which atoms are joined, and no multiple bonds.", "method": {"program": "PySCF 2.15.1, in Gaussian basis sets with density fitting. Elements beyond Kr have scalar-relativistic core potentials, and lighter ones no relativity.", "search": "The learned potential OrbMol-v2 searched each molecule's shapes, conformers and spins. It sought the path from random guesses with the bonds half made, and by drawing the free molecules together, and followed each saddle down on both sides. Isomers of one complex are taken to interconvert freely.", "structures": "The lowest few forms of each molecule and the lowest path's saddles were relaxed in ωB97X-D3(BJ), in def2-TZVP with def2-SVP on C and H. So were that path's intermediates, and the reactants' complex and the deepest one where the potential binds them by over 34 kJ/mol, in one whole spin. That functional also gave the harmonic vibrations (by finite differences), the dipoles, the Mayer bond orders and the Hirshfeld charges, whose free atoms are spherical, spin-restricted Hartree–Fock ones.", "energies": "Single points on those structures in def2-TZVPD, with no counterpoise correction. ωB97M-V is the main method, and each molecule has the spin that is lowest in it. Open shells are unrestricted, and so is a singlet saddle, pair's complex or molecule with a partly filled d shell, where ωB97X-D3(BJ) finds that lower. Those states were tested for stability only in that functional, from which the others start. The d⁰ molecules of Cr, Ru and Os were tested too, unless a doubt says otherwise, but are taken as open shells only where all four functionals prefer that by 8 kJ/mol or more, since exact exchange favours it. Other singlet molecules are restricted and untested. r²SCAN has no exact exchange, and usually puts barriers too low. Spin–orbit coupling is left out, but for the levels of free O, OH and halogen atoms, which are from separate first-order PBE0 runs in our DFT code.", "CCSD(T)": "On restricted Hartree–Fock orbitals with a frozen core, in def2-TZVPP, plus MP2's change on going to def2-QZVPP. It isn't extrapolated to a complete basis. Transition metals' outer s and p shells, and the d shells of Ga to Br and In to I, are correlated in these valence bases with no counterpoise correction, which overbinds their saddles and complexes (by up to 26 kJ/mol, or 39%, in a few tests in MP2).", "thermal_terms": "Ideal gases at 1 bar, of rigid rotors with unscaled harmonic vibrations, each in one conformer. The entropy of modes under about 100 cm⁻¹ is damped by Grimme's formula. All the methods share these terms.", "rates": "Transition-state theory from the free reactants over each saddle, with Eckart's tunnelling. That is in series with their meeting, as hard spheres 5 Å across, and with the products' parting, by detailed balance with such a meeting (or for a single product, with its falling apart at kT/h). They're forward rates, in the limit of high pressure, with any complex in a steady state. An error of 10 kJ/mol changes one eightfold at 300 °C. The shared entropies' error can be tenfold too, and isn't in the spread."}, "known_errors": ["Against measurements on small molecules, ωB97M-V missed three of our five marks. Its reaction enthalpies are off by 7 kJ/mol on average (8%) in 27 cases with no transition metal, which passed, and by 20 (24%) in 14 with one, which missed. Its 16 rates of abstraction are off threefold on average, which passed. Its 12 other rates are off twentyfold, and their changes between like cases by 106%, which missed. The worst are its only two of transition metals: Ti(NMe2)4 with NH3 is ten million times too slow, for no known reason, and Fe(CO)4 with H2, which changes spin, 20,000 times too fast. Its 20 activation energies are off by 7 kJ/mol (42%), which missed. In that order CCSD(T), which lacks that Ti case, is off by 6%, 16%, elevenfold, eightfold and 21%. Four more cases have no calculated rate. Nearly all the rates are of silanes and germanes, and none is of Mo, W, Ru, Rh or Ir, nor of an exchange between centres, a silylation, an addition to an oxo or a transfer of O.", "In 47 random cases with a rate, most of them small, a separate search from other random starts gave one over ten times higher in 1 (2%), by 300,000 times, and over ten times lower in 2.", "DFT refines only the potential's lowest saddle for a stage, unless that fails. "], "molecules": {"WCl6": {"spin": "singlet", "reacting_bonds": ["W–Cl 2.27 Å, order 1.17"], "charges_e": ["W +0.57"], "dipole_D": 0.01, "symmetry_number": 24}, "Al(CH3)3": {"spin": "singlet", "reacting_bonds": ["Al–C 1.96 Å, order 1.05"], "dipole_D": 0.01, "symmetry_number": 6}, "W(CH3)Cl5": {"spin": "singlet", "reacting_bonds": ["W–C 2.14 Å, order 1.05"], "charges_e": ["W +0.57"], "dipole_D": 1.9, "symmetry_number": 1}, "Al(CH3)2Cl": {"spin": "singlet", "reacting_bonds": ["Al–Cl 2.11 Å, order 1.14"], "charges_e": ["Al +0.58"], "dipole_D": 2.18, "symmetry_number": 2}}, "reaction_enthalpy_at_298_K_kJ_mol": {"ωB97M-V": -69.0, "PW6B95-D3(BJ)": -53.5, "PBE0-D3(BJ)": -52.9, "r²SCAN-D4": -43.4, "CCSD(T)": -67.6, "range": "25.6 kJ/mol, 45% of their mean size", "signs": "agree"}, "of_which_zero_point_kJ_mol": 5.5, "reaction_entropy_at_298_K_J_mol_K": 27.3, "ωB97M-V_reaction_free_energy_at_1_bar_kJ_mol": {"100 °C": -79.5, "200 °C": -82.6, "300 °C": -85.7, "400 °C": -88.9}, "paths": [{"whole_spin": "singlet", "tries": 128, "path": "The lowest found. A lower one may exist.", "stages": [{"saddle_between": "the reactants' complex and the products' complex, by descents on the potential, whose saddle is like this one", "imaginary_mode_cm-1": "120i", "enthalpy_over_the_free_reactants_at_298_K_kJ_mol": {"ωB97M-V": 55.7, "PW6B95-D3(BJ)": 44.9, "PBE0-D3(BJ)": 55.0, "r²SCAN-D4": 64.4, "range": "19.5 kJ/mol, 35% of their mean size", "signs": "agree"}, "of_which_zero_point_kJ_mol": 10.1, "entropy_at_298_K_J_mol_K": -186.9, "parting": ["W–Cl 2.46 Å, order 0.69", "Al–C 2.02 Å, order 0.77"], "forming": ["W–C 3.05 Å, order 0.36", "Al–Cl 2.31 Å, order 0.50"], "charge_on_the_first_reactants_atoms_e": 0.19, "structure_Å": "W 0.00 0.00 0.00; Cl -0.37 0.13 2.27; Cl -1.96 1.20 0.15; Cl 0.05 1.54 -1.91; Cl -1.19 -1.29 -1.46; Cl 0.78 -2.02 0.71; Cl 1.90 1.12 0.43; Al 1.70 0.33 -2.98; C 3.23 1.56 -3.00; H 4.07 1.12 -3.57; H 2.97 2.51 -3.49; H 3.60 1.80 -1.99; C 0.79 -0.26 -4.61; H -0.10 -0.88 -4.39; H 1.46 -0.86 -5.24; H 0.44 0.59 -5.22; C 2.10 -1.27 -1.81; H 2.72 -1.25 -0.91; H 2.84 -1.41 -2.64; H 1.46 -2.15 -1.84"}], "lowest_complexes_found": [{"what": "the products' complex", "enthalpy_over_the_free_reactants_at_298_K_kJ_mol": {"ωB97M-V": -119.7, "PW6B95-D3(BJ)": -108.6, "PBE0-D3(BJ)": -106.6, "r²SCAN-D4": -95.6, "range": "24.1 kJ/mol, 22% of their mean size", "signs": "agree"}, "entropy_at_298_K_J_mol_K": -160.9, "parting": ["W–Cl 4.49 Å, order 0.00", "Al–C 3.49 Å, order 0.00"], "forming": ["W–C 2.11 Å, order 1.11", "Al–Cl 2.16 Å, order 1.00"], "other_bonds_between_the_two": ["W–H 2.43 Å, order 0.12", "Cl–Al 2.46 Å, order 0.41"], "charge_on_the_first_reactants_atoms_e": 0.01}]}], "rates": {"°C": [100, 200, 300, 400], "log10_rate_constant_cm3_per_molecule_and_s": {"ωB97M-V": [-23.9, -22.0, -20.7, -19.8], "PW6B95-D3(BJ)": [-22.4, -20.8, -19.7, -18.9], "PBE0-D3(BJ)": [-23.8, -21.9, -20.6, -19.7], "r²SCAN-D4": [-25.1, -23.0, -21.5, -20.4], "range": [2.7, 2.2, 1.8, 1.5]}, "ωB97M-V_log10_chance_per_collision": [-14.4, -12.5, -11.3, -10.4], "ωB97M-V_limited_at_300_°C_by": "a saddle", "ωB97M-V_tunnelling_factor_at_the_highest_saddle": [1.0, 1.0, 1.0, 1.0]}, "run_times": ["search over shapes, conformers and spins, with the learned potential OrbMol-v2, 4 runs (7 to 13 atoms): 20 to 34 s each on 4 vCPUs (AMD EPYC).", "ωB97X-D3(BJ) relaxations and vibrations, and single points in four functionals, in PySCF, 2 runs (7 to 10 atoms): 543 to 1,008 s each on 8 vCPUs (AMD EPYC).", "ωB97X-D3(BJ) relaxations and vibrations, and single points in four functionals, in PySCF, 2 runs (10 to 13 atoms): 141 to 320 s each on 4 vCPUs (AMD EPYC).", "search for a reaction's path, with the learned potential OrbMol-v2, 2 runs (20 atoms): 398 to 648 s each on 16 vCPUs (AMD EPYC, Intel Xeon).", "ωB97X-D3(BJ) saddle search and vibrations, and single points in four functionals, in PySCF (20 atoms): 2,669 s on 16 vCPUs (Intel Xeon).", "ωB97X-D3(BJ) relaxation of a complex, its vibrations, and single points in four functionals, in PySCF (20 atoms): 3,931 s on 16 vCPUs (AMD EPYC).", "CCSD(T) in a triple-zeta basis, and MP2 in that and a quadruple-zeta one, in PySCF, 2 runs (7 to 10 atoms): 1,409 to 2,637 s each on 16 vCPUs (AMD EPYC).", "CCSD(T) in a triple-zeta basis, and MP2 in that and a quadruple-zeta one, in PySCF, 2 runs (10 to 13 atoms): 167 to 398 s each on 8 vCPUs (AMD EPYC)."]}